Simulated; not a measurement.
{"formula": "Hf2V2Ru", "space_group": "I4/mmm", "property": "magnetic ground state among collinear orders", "method": {"name": "r²SCAN", "program": "dft", "known_error": "On metals of V to Ni other than oxides and halides in our tests, it told rightly whether a magnet has a net moment or is an antiferromagnet in 82 of 96, made strong magnets' net moments 14% too large on average, and gave moments to 13 of 22 that have no magnetic order. Its competing phases and elements may have used any of our builds. Put on one zero, their energies agreed within 0.13 meV per atom in nine of ten, but about one magnetic run in fifty ended in another state."}, "notes": ["The moments are spins alone, and a site's is that within a sphere whose radius is about 0.4 of its atom's shortest bond.", "The values with spin–orbit coupling rest on a further run, with no atom moved and the spins started along c. All the others leave it out.", "Plain r²SCAN's moments in the antiferromagnetic metals that we tested were about right where the measured ones are large, but 1 to 2 μB too high where those are about 2 μB or less. Plain r²SCAN also gives moments, small or large, to many metals that have no magnetic order.", "r²SCAN's large moments on V made several metals' volumes over 5% too large in our tests."], "caution": "Some of these results are doubtful; see the notes after them.", "values": {"magnetic_order": "antiferromagnetic", "kind_of_order_is_decided_in_this_method": true, "net_moment_μB_per_formula_unit": 0.0, "site_moments_μB": {"Hf": [0.03, -0.03], "V": [1.82, -1.82]}, "with_spin_orbit": {"sizes_of_spin_moments_μB": {"V": 1.81}}, "without_it_on_the_same_k_points": {"sizes_of_spin_moments_μB": {"V": 1.82}}, "list_of_orders": [{"order": "the ground state's order (spins opposed in half of the V–V pairs at 2.70 Å and all at 6.71 Å)", "energy_meV_per_magnetic_atom": -137}, {"order": "spins opposed in half of the V–V pairs at 2.70 Å and none at 6.71 Å", "energy_meV_per_magnetic_atom": -127}, {"order": "parallel spins (1.1 μB on V)", "energy_meV_per_magnetic_atom": 0}, {"order": "spins opposed in all of the V–V pairs at 2.70 Å and all at 6.71 Å", "energy_meV_per_magnetic_atom": 0.5}]}, "structure": {"cell": {"a": 3.227, "c": 16.312}, "sites": [["Hf", "4e", 0, 0, 0.4012], ["V", "4e", 0, 0, 0.2058], ["Ru", "2a", 0, 0, 0]], "relaxed_in": "r²SCAN", "starting_structure": "a guess, made by putting other elements into a known structure and scaling its cell"}, "ground_state": {"method": "r²SCAN", "program": "dft", "energy_above_hull_meV_per_atom": 44}, "notes_on_the_results": {"notes": ["By their coarse meshes of k-points, the list's energies can be several meV off.", "Spins are opposed in half of the V–V pairs at 2.70 Å and in all at 3.23 Å.", "This is the lowest state found from 20 collinear starts. The list's distances and energies, per V, are from rougher runs with fewer k-points, on one structure close to the final one. With the two compared states relaxed and with the full k-points, this state lies 84 meV per V below the state without moments.", "In its magnetic order, a distortion strains the crystal by up to 0.8%, which is averaged out in the structure that is given."]}}